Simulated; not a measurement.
{"formula": "YP2", "space_group": "P2_1/c", "property": "electric field gradients and quadrupole couplings", "method": {"name": "r²SCAN", "program": "dft", "known_error": "In our tests on 74 crystals, 83 quadrupole couplings of various elements lay typically 10% from the measured ones, and within 25% four times in five, though small ones can be far off."}, "notes": ["The gradients are for atoms at rest. Vzz is the tensor's principal value of largest size. A site's number counts its element's sites in the structure's order."], "caution": "Some of these results are doubtful; see the notes after them.", "structure": {"cell": {"a": 3.89, "b": 6.443, "c": 9.852, "beta": 105.53}, "sites": [["Y", "4e", 0.0804, 0.1911, 0.3559], ["P", "4e", 0.2943, 0.6215, 0.4541], ["P", "4e", 0.4651, 0.1513, 0.6624]], "relaxed_in": "r²SCAN", "starting_structure": "a guess, made by putting other elements into another crystal's structure, and relaxing or resizing it with learned potentials"}, "values": {"sites": {"Y": {"Vzz_1e21_V_per_m2": -4.8, "asymmetry": 0.59}, "P1": {"Vzz_1e21_V_per_m2": -9.47, "asymmetry": 0.75, "Vzz_axis": "at 87° to its shortest bond (to P)"}, "P2": {"Vzz_1e21_V_per_m2": 10.2, "asymmetry": 0.18, "Vzz_axis": "towards a neighbouring P"}}}, "ground_state": {"method": "r²SCAN", "program": "dft", "energy_above_hull_meV_per_atom": 55, "magnetic_order": "none"}, "notes_on_the_results": {"notes": ["By Löwdin's projections, P1's p orbital along the axis of Vzz holds 1.44 electrons, and the two across it 1.05 each on average; P2's p orbital along the axis of Vzz holds 1.00 electrons, and the two across it 1.41 each on average. These counts move charge from anions to cations, so they compare only between sites with like neighbours, and to about 0.03 electron. In our tests such counts followed large changes of a gradient, but not always those of about 10%.", "At Y, a coarser mesh of k-points may change the gradient by up to a quarter, or by 0.04 × 10²¹ V/m² where it is small.", "The remaining notes are on the crystal's structure and ground state.", "Learned potentials relaxed some other structures of this formula and put them higher, and DFT didn't calculate them, so one may still be lower.", "The ground state's bands, in r²SCAN, touch or overlap only slightly, and that functional can close a real gap."]}, "run_times": {"this_property": ["r²SCAN single point with electric field gradients, 2 runs (12 atoms): 7 s (396 k-points) and 14 s (840 k-points) on 16 vCPUs (AMD EPYC).", "r²SCAN single point (12 atoms, 396 k-points): 15 s on 16 vCPUs (AMD EPYC).", "Together these used 9.6 vCPU-minutes."]}}